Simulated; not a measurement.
{"material": "F-43m SiC(100) on Pm-3m Ca₃PN(100)", "family": "junctions of semiconductors and insulators", "design": {"substrate": "Ca3PN", "film": "SiC", "fit": 1}, "method": "One abrupt interface between two stoichiometric slabs in vacuum, at 0 K, with the film strained to the substrate. Indices are on the axes of each space group's standard setting. Each crystal was relaxed beforehand in r²SCAN+rVV10 in VASP. The learned potential PET-MAD ranked its faces and endings, and with D3 chose the arrangement, and but for magnetic metals and some other magnets set the film's thinning and inner displacements and each slab's far face, which DFT holds as they are. r²SCAN+rVV10 in our DFT code (PAW, 480 eV, dipole correction) relaxed up to 6 Å on each side of the interface, and the same atoms of each slab alone, for up to three pairs of endings. The values are those of the pair with the highest work of separation less the cost of its two cuts, which is the potential's less what the bare slabs gain in DFT. Band edges are those of the unstrained bulk crystals in HSE06, plus any spin–orbit shift from r²SCAN in VASP, lined up by the atoms' potentials in each slab's middle, and followed to the interface along any field there.", "check_against_measurements": {"summary": "The valence offsets were compared with published measurements on 103 pairs, whatever face was measured, and the conduction offsets on 40, many of them derived from measured gaps. They were 0.91 and 0.93 eV off (root mean square). Half of the valence offsets were within 0.38 eV, but 19 missed by over 1 eV, and the worst by 3.9 eV. Sorted afterwards, those with a face that is said to be made neutral by a partly filled plane, or with a warning of a field, did no better than predicting no change, and those with a gap of over 6 eV were about 1.2 eV off. The work and the dipole are unchecked. About a fifth of the library was added after this comparison: most of its magnets, ordered alloys and semimetals, every crystal of over 24 atoms, and those with Pr, Nd or a noble gas.", "properties": {"valence offset": {"bar": "missed, with a mean error in a change of 0.92 eV, against a bar of 0.35 and 1.76 for predicting no change", "least_change_taken_as_resolved": "0.95 eV"}, "conduction offset": {"bar": "missed, with a mean error in a change of 0.70 eV, against a bar of 0.35 and 1.42 for predicting no change", "least_change_taken_as_resolved": "0.95 eV"}}}, "known_limit": "Our DFT code often warns that a k-mesh, which is shifted off Γ, lacks the crystal's symmetry. For 107 bulk crystals with that warning, the HSE06 gaps were within 0.1 eV of VASP's. Its effect on the slabs is untested.", "warnings": ["Nothing tests how far the two crystals would react in time, or whether this interface could be grown. Other faces, endings or oxygen contents can give very different values."], "caution": "Some of these results are doubtful; see the notes after them.", "substrate": {"formula": "Ca3PN", "space_group": "Pm-3m", "lattice_lengths_A": [4.697, 4.697, 4.697], "face": "(100)", "cells_in_the_ending": 2, "outer_planes_before_relaxing": "Ca₂N, Ca₂P₂ at 2.3 Å", "on_the_relaxed_bare_face": "each element's outermost atom lies at a depth of 0.0 Å for Ca, 0.1 Å for N and 2.2 Å for P", "hse06_gap_eV": 1.62, "r2scan_rvv10_gap_without_spin_orbit_coupling_eV": 1.11, "spin_orbit_coupling_included": false, "bare_ionisation_energy_eV": 2.86, "bare_electron_affinity_eV": 1.24}, "film": {"formula": "SiC", "space_group": "F-43m", "lattice_lengths_A": [4.35, 4.35, 4.35], "face": "(100)", "cells_in_the_ending": 2, "outer_planes_before_relaxing": "Si, C₂ at 1.1 Å, Si₂ at 2.2 Å", "on_the_relaxed_bare_face": "each element's outermost atom lies at a depth of 0.0 Å for Si and 1.7 Å for C", "note": "The lattice lengths are the unstrained crystal's, and the bare levels the strained film's.", "hse06_gap_eV": 2.22, "r2scan_rvv10_gap_without_spin_orbit_coupling_eV": 1.68, "spin_orbit_coupling_included": false, "bare_ionisation_energy_eV": 6.23, "bare_electron_affinity_eV": 4.01}, "fit": "10 cells of SiC(100) on 4 of Ca₃PN(100), with [012] along [001], in 88.3 Å² and 280 atoms; the film is strained by −3.4% and −3.4% in the plane and +2.4% along its normal", "values": {"valence_offset_eV": -0.19, "conduction_offset_eV": 0.41, "work_of_separation_J_per_m2": 2.83, "shortest_distance_across_A": 1.64, "interface_dipole_eV": 3.18, "alignment": "straddling (type I), with the lower conduction edge in Ca₃PN and the higher valence edge in Ca₃PN"}, "standard_errors": {}, "definitions": {"valence_offset_eV": "The film's valence edge less the substrate's.", "conduction_offset_eV": "The film's conduction edge less the substrate's.", "work_of_separation_J_per_m2": "The energy to part the interface into two relaxed slabs, with the film still strained.", "shortest_distance_across_A": "The shortest distance between an atom of the substrate and one of the film.", "interface_dipole_eV": "How far joining raises the film's levels against the substrate's, from where a common vacuum level puts them."}, "search": ["the learned potential PET-MAD, with D3's dispersion, relaxed 64 placings of 4 pairs of endings, and has a work of separation of 3.01 J/m² for this one", "Ca₃PN(100) is made neutral by a partly filled outer plane, and ends, before relaxing and in 2 cells of its face, in Ca₂N, Ca₂P₂ at 2.3 Å", "SiC(100) is made neutral by a partly filled outer plane, and ends, before relaxing and in 2 cells of its face, in Si, C₂ at 1.1 Å, Si₂ at 2.2 Å"], "other_endings": ["in the same DFT with SiC ending in C, Si₂ at 1.1 Å, C₂ at 2.2 Å, which ranks 0.16 J/m² behind: valence offset −1.12 eV, conduction offset −0.51 eV, dipole +3.67 eV and work of separation 3.32 J/m², with a bare ionisation energy of 7.64 eV for SiC and C–N nearest across (its joined cell's furthest atom, of Ca, moved 3.41 Å; less sure, for a field in a slab, next to no gap in the joined cell, states deep in a bare slab's gap, a rearranged joined cell and the start of a reaction or of mixing)", "in the same DFT with Ca₃PN ending in CaP, Ca₄N₂ at 2.3 Å and SiC ending in C, Si₂ at 1.1 Å, C₂ at 2.2 Å, which ranks 0.47 J/m² behind: valence offset −0.85 eV, conduction offset −0.24 eV, dipole +4.32 eV and work of separation 3.07 J/m², with a bare ionisation energy of 2.48 eV for Ca₃PN, a bare ionisation energy of 7.64 eV for SiC and C–P nearest across (its joined cell's furthest atom, of Ca, moved 2.28 Å; less sure, for a field in a slab, next to no gap in the joined cell, states deep in a bare slab's gap, a rearranged joined cell and a rearranged bare slab)"], "bonding": "shortest distance across 1.64 Å (Si–N, the film's atom first); contacts within 1.17 times their covalent radii and 0.7 Å of both atoms' shortest: Si–N 2.3 per nm² at 1.64–1.65 Å, Si–P 1.1 per nm² at 2.22 Å, C–Ca 4.5 per nm² at 2.43–2.65 Å, Si–Ca 4.5 per nm² at 3.05–3.13 Å", "structure": {"cell_A": [[0.0, 9.395, 0.0], [-9.395, 0.0, 0.0], [0.0, 0.0, 60.48]], "symbols": "Ca Ca N Ca P Ca P Ca Ca N Ca Ca N Ca P Ca P Ca Ca N Ca Ca N Ca P Ca P Ca Ca N Ca Ca N Ca P Ca P Ca Ca N Ca Ca N Ca P Ca P Ca Ca N Ca Ca N Ca P Ca P Ca Ca N Ca Ca N Ca P Ca P Ca Ca N Ca Ca N Ca P Ca P Ca Ca N Ca Ca N Ca P Ca P Ca Ca N Ca Ca N Ca P Ca P Ca Ca N Si C C Si Si C C Si Si C C Si Si C C Si Si C C Si Si C C Si Si C C Si Si C C Si Si C C Si Si C C Si Si C C Si Si C C Si Si C C Si Si C C Si Si C C Si Si C C Si Si C C Si Si C C Si Si C C Si Si C C Si Si C C Si Si C C Si Si C C Si Si C C Si Si C C Si Si C C Si Si C C Si Si C C Si Si C C Si Si C C Si Si C C Si Si C C Si Si C C Si Si C C Si Si C C Si Si C C Si Si C C Si Si C C Si Si C C Si Si C C Si Si C C Si Si C C Si Si C C Si Si C C Si Si C C Si", "substrate_atoms": 100, "positions_from_the_learned_potential_A": [[-0.34, 2.35, 8.23], [-3.04, 9.39, 7.77], [-2.44, 2.34, 7.86], [-3.01, 2.35, 10.06], [-9.22, 0.0, 10.04], [-6.71, 2.35, 10.05], [-4.73, 9.39, 10.34], [-0.01, 2.35, 12.14], [-2.28, 9.39, 12.32], [-2.36, 2.35, 12.36], [-4.7, 2.34, 12.62], [-7.08, 9.39, 12.34], [-7.02, 2.35, 12.31], [-2.35, 2.35, 14.7], [0.0, 0.0, 14.7], [-7.05, 2.35, 14.7], [-4.7, 0.0, 14.7], [0.0, 2.35, 17.04], [-2.35, 0.0, 17.04], [-2.35, 2.35, 17.04], [-4.7, 2.35, 17.04], [-7.05, 0.0, 17.04], [-7.05, 2.35, 17.04], [-2.35, 2.35, 19.39], [0.0, 0.0, 19.39], [-7.05, 2.35, 19.39], [-4.7, 0.0, 19.39], [0.0, 2.35, 21.74], [-2.35, 0.0, 21.74], [-2.35, 2.35, 21.74], [-4.7, 2.35, 21.74], [-7.05, 0.0, 21.74], [-7.05, 2.35, 21.74], [-2.35, 2.35, 24.09], [0.0, 0.0, 24.09], [-7.05, 2.35, 24.09], [-4.7, 0.0, 24.09], [-0.04, 2.53, 26.31], [-2.2, 0.02, 26.33], [-2.36, 2.37, 26.5], [-4.71, 2.14, 26.73], [-7.14, 9.38, 26.56], [-7.07, 2.37, 26.42], [-2.15, 2.09, 28.96], [-9.33, 0.06, 28.35], [-7.57, 2.65, 28.76], [-4.43, 9.29, 28.55], [-5.44, 3.23, 31.4], [-7.85, 9.29, 31.06], [-7.7, 2.23, 30.93], [-0.34, 7.04, 8.23], [-3.04, 4.7, 7.77], [-2.44, 7.04, 7.86], [-3.01, 7.04, 10.06], [-9.22, 4.7, 10.04], [-6.71, 7.04, 10.05], [-4.73, 4.69, 10.34], [-0.01, 7.04, 12.14], [-2.28, 4.69, 12.32], [-2.36, 7.04, 12.36], [-4.7, 7.04, 12.62], [-7.08, 4.7, 12.34], [-7.02, 7.04, 12.31], [-2.35, 7.05, 14.7], [0.0, 4.7, 14.7], [-7.05, 7.05, 14.7], [-4.7, 4.7, 14.7], [0.0, 7.05, 17.04], [-2.35, 4.7, 17.04], [-2.35, 7.05, 17.04], [-4.7, 7.05, 17.04], [-7.05, 4.7, 17.04], [-7.05, 7.05, 17.04], [-2.35, 7.05, 19.39], [0.0, 4.7, 19.39], [-7.05, 7.05, 19.39], [-4.7, 4.7, 19.39], [0.0, 7.05, 21.74], [-2.35, 4.7, 21.74], [-2.35, 7.05, 21.74], [-4.7, 7.05, 21.74], [-7.05, 4.7, 21.74], [-7.05, 7.05, 21.74], [-2.35, 7.05, 24.09], [0.0, 4.7, 24.09], [-7.05, 7.05, 24.09], [-4.7, 4.7, 24.09], [-9.38, 6.85, 26.27], [-2.59, 4.7, 26.73], [-2.31, 7.05, 26.44], [-4.67, 7.22, 26.6], [-6.72, 4.68, 26.28], [-7.04, 7.0, 26.41], [-1.91, 7.42, 28.73], [-0.23, 4.8, 28.58], [-7.33, 6.64, 28.76], [-4.92, 4.67, 28.76], [-4.62, 7.3, 30.74], [-0.43, 5.42, 31.5], [-6.94, 7.16, 30.92], [-5.72, 8.36, 52.71], [-5.98, 9.16, 51.06], [-3.57, 1.93, 51.05], [-7.59, 9.3, 50.08], [-4.77, 0.84, 50.08], [-4.24, 8.85, 48.95], [-5.32, 2.23, 48.95], [-5.72, 8.36, 47.87], [-6.66, 1.78, 47.79], [-6.18, 0.36, 46.72], [-3.37, 1.33, 46.72], [-7.6, 9.3, 45.61], [-4.78, 0.84, 45.61], [-4.31, 8.83, 44.49], [-5.25, 2.25, 44.49], [-5.72, 8.36, 43.38], [-6.66, 1.78, 43.38], [-6.19, 0.37, 42.27], [-3.37, 1.31, 42.27], [-7.6, 9.3, 41.15], [-4.78, 0.84, 41.15], [-4.31, 8.83, 40.04], [-5.25, 2.25, 40.04], [-5.72, 8.36, 38.92], [-6.66, 1.78, 38.92], [-6.19, 0.37, 37.79], [-3.38, 1.31, 37.84], [-7.61, 9.29, 36.67], [-4.77, 0.85, 36.68], [-4.32, 8.82, 35.56], [-5.2, 2.28, 35.56], [-5.76, 8.34, 34.42], [-6.61, 1.78, 34.44], [-6.24, 0.37, 33.34], [-3.36, 1.31, 33.32], [-4.7, 0.34, 32.39], [-7.6, 4.6, 52.71], [-7.86, 5.4, 51.06], [-5.45, 7.56, 51.05], [-0.08, 5.54, 50.08], [-6.65, 6.48, 50.08], [-6.12, 5.09, 48.95], [-7.19, 7.87, 48.95], [-7.59, 4.6, 47.87], [-8.53, 7.42, 47.79], [-8.06, 5.99, 46.72], [-5.25, 6.96, 46.72], [-0.08, 5.54, 45.61], [-6.66, 6.48, 45.61], [-6.19, 5.07, 44.49], [-7.13, 7.89, 44.49], [-7.6, 4.6, 43.38], [-8.54, 7.42, 43.38], [-8.07, 6.01, 42.27], [-5.25, 6.95, 42.27], [-0.08, 5.54, 41.15], [-6.66, 6.48, 41.15], [-6.19, 5.07, 40.04], [-7.13, 7.89, 40.04], [-7.6, 4.6, 38.92], [-8.54, 7.42, 38.92], [-8.06, 6.0, 37.81], [-5.27, 6.96, 37.82], [-0.08, 5.5, 36.72], [-6.66, 6.48, 36.67], [-6.14, 5.09, 35.56], [-7.2, 7.88, 35.53], [-7.57, 4.62, 34.46], [-8.66, 7.34, 34.44], [-8.21, 5.94, 33.35], [-5.24, 6.94, 33.3], [-6.82, 6.62, 32.45], [-1.96, 6.48, 52.71], [-2.22, 7.28, 51.06], [-9.21, 0.05, 51.05], [-3.84, 7.42, 50.08], [-1.02, 8.36, 50.08], [-0.48, 6.97, 48.95], [-1.56, 0.35, 48.95], [-1.96, 6.48, 47.87], [-2.9, 9.3, 47.79], [-2.42, 7.87, 46.72], [-9.01, 8.84, 46.72], [-3.84, 7.42, 45.61], [-1.02, 8.36, 45.61], [-0.55, 6.95, 44.49], [-1.49, 0.37, 44.49], [-1.96, 6.48, 43.38], [-2.9, 9.3, 43.38], [-2.43, 7.89, 42.27], [-9.01, 8.83, 42.27], [-3.84, 7.42, 41.15], [-1.02, 8.36, 41.15], [-0.55, 6.95, 40.04], [-1.49, 0.37, 40.04], [-1.96, 6.48, 38.92], [-2.9, 9.3, 38.92], [-2.43, 7.9, 37.83], [-9.01, 8.82, 37.81], [-3.86, 7.46, 36.73], [-1.02, 8.34, 36.71], [-0.58, 6.87, 35.64], [-1.49, 0.42, 35.67], [-2.0, 6.48, 34.48], [-2.85, 9.31, 34.52], [-1.84, 8.09, 33.52], [-0.3, 8.6, 33.46], [-1.35, 8.58, 31.79], [-3.84, 2.72, 52.71], [-4.1, 3.52, 51.06], [-1.69, 5.68, 51.05], [-5.72, 3.66, 50.08], [-2.9, 4.6, 50.08], [-2.36, 3.21, 48.95], [-3.44, 5.99, 48.95], [-3.84, 2.72, 47.87], [-4.78, 5.54, 47.79], [-4.3, 4.12, 46.72], [-1.49, 5.08, 46.72], [-5.72, 3.66, 45.61], [-2.9, 4.6, 45.61], [-2.43, 3.19, 44.49], [-3.37, 6.01, 44.49], [-3.84, 2.72, 43.38], [-4.78, 5.54, 43.38], [-4.31, 4.13, 42.27], [-1.49, 5.07, 42.27], [-5.72, 3.66, 41.15], [-2.9, 4.6, 41.15], [-2.43, 3.19, 40.04], [-3.37, 6.01, 40.04], [-3.84, 2.72, 38.92], [-4.78, 5.54, 38.92], [-4.3, 4.14, 37.81], [-1.49, 5.06, 37.83], [-5.7, 3.68, 36.68], [-2.89, 4.62, 36.7], [-2.38, 3.14, 35.65], [-3.38, 6.09, 35.64], [-3.74, 2.72, 34.47], [-4.7, 5.61, 34.43], [-3.54, 4.38, 33.56], [-2.2, 4.85, 33.49], [-1.93, 1.61, 32.1], [-0.08, 0.85, 52.71], [-0.35, 1.64, 51.06], [-7.33, 3.8, 51.05], [-1.96, 1.78, 50.08], [-8.53, 2.72, 50.08], [-8.0, 1.33, 48.95], [-9.07, 4.11, 48.95], [-0.08, 0.84, 47.87], [-1.02, 3.66, 47.79], [-0.55, 2.24, 46.72], [-7.13, 3.21, 46.72], [-1.96, 1.78, 45.61], [-8.54, 2.72, 45.61], [-8.07, 1.31, 44.49], [-9.01, 4.13, 44.49], [-0.08, 0.84, 43.38], [-1.02, 3.66, 43.38], [-0.55, 2.25, 42.27], [-7.13, 3.19, 42.27], [-1.96, 1.78, 41.15], [-8.54, 2.72, 41.15], [-8.07, 1.31, 40.04], [-9.01, 4.13, 40.04], [-0.08, 0.84, 38.92], [-1.02, 3.66, 38.92], [-0.52, 2.26, 37.84], [-7.12, 3.19, 37.79], [-1.95, 1.78, 36.78], [-8.54, 2.7, 36.66], [-8.07, 1.29, 35.53], [-9.02, 4.12, 35.55], [-0.14, 0.81, 34.46], [-1.06, 3.63, 34.44], [-0.49, 2.26, 33.24], [-6.95, 3.27, 33.44], [-8.23, 2.61, 32.42]], "relaxed_positions_A": [[-0.34, 2.35, 8.23], [-3.04, 9.39, 7.77], [-2.44, 2.34, 7.86], [-3.01, 2.35, 10.06], [-9.22, 0.0, 10.04], [-6.71, 2.35, 10.05], [-4.73, 9.39, 10.34], [-0.01, 2.35, 12.14], [-2.28, 9.39, 12.32], [-2.36, 2.35, 12.36], [-4.7, 2.34, 12.62], [-7.08, 9.39, 12.34], [-7.02, 2.35, 12.31], [-2.35, 2.35, 14.7], [0.0, 0.0, 14.7], [-7.05, 2.35, 14.7], [-4.7, 0.0, 14.7], [0.0, 2.35, 17.04], [-2.35, 0.0, 17.04], [-2.35, 2.35, 17.04], [-4.7, 2.35, 17.04], [-7.05, 0.0, 17.04], [-7.05, 2.35, 17.04], [-2.35, 2.35, 19.39], [0.0, 0.0, 19.39], [-7.05, 2.35, 19.39], [-4.7, 0.0, 19.39], [0.0, 2.35, 21.74], [-2.35, 0.0, 21.74], [-2.35, 2.35, 21.74], [-4.7, 2.35, 21.74], [-7.05, 0.0, 21.74], [-7.05, 2.35, 21.74], [-2.35, 2.35, 24.09], [0.0, 0.0, 24.09], [-7.05, 2.35, 24.09], [-4.7, 0.0, 24.09], [-0.04, 2.62, 26.33], [-1.97, 0.02, 26.28], [-2.37, 2.3, 26.56], [-4.7, 2.25, 26.6], [-7.36, 9.38, 26.35], [-7.05, 2.32, 26.43], [-1.99, 2.14, 29.08], [-9.32, -0.01, 28.34], [-7.55, 2.52, 28.79], [-4.54, 9.37, 30.12], [-5.41, 2.88, 31.43], [-7.71, 9.03, 31.13], [-7.69, 2.01, 30.92], [-0.34, 7.04, 8.23], [-3.04, 4.7, 7.77], [-2.44, 7.04, 7.86], [-3.01, 7.04, 10.06], [-9.22, 4.7, 10.04], [-6.71, 7.04, 10.05], [-4.73, 4.69, 10.34], [-0.01, 7.04, 12.14], [-2.28, 4.69, 12.32], [-2.36, 7.04, 12.36], [-4.7, 7.04, 12.62], [-7.08, 4.7, 12.34], [-7.02, 7.04, 12.31], [-2.35, 7.05, 14.7], [0.0, 4.7, 14.7], [-7.05, 7.05, 14.7], [-4.7, 4.7, 14.7], [0.0, 7.05, 17.04], [-2.35, 4.7, 17.04], [-2.35, 7.05, 17.04], [-4.7, 7.05, 17.04], [-7.05, 4.7, 17.04], [-7.05, 7.05, 17.04], [-2.35, 7.05, 19.39], [0.0, 4.7, 19.39], [-7.05, 7.05, 19.39], [-4.7, 4.7, 19.39], [0.0, 7.05, 21.74], [-2.35, 4.7, 21.74], [-2.35, 7.05, 21.74], [-4.7, 7.05, 21.74], [-7.05, 4.7, 21.74], [-7.05, 7.05, 21.74], [-2.35, 7.05, 24.09], [0.0, 4.7, 24.09], [-7.05, 7.05, 24.09], [-4.7, 4.7, 24.09], [-9.39, 6.79, 26.31], [-2.56, 4.69, 26.79], [-2.36, 7.11, 26.54], [-4.68, 7.13, 26.41], [-6.81, 4.66, 26.34], [-7.0, 7.03, 26.42], [-1.84, 7.38, 28.85], [-0.1, 4.74, 28.45], [-7.25, 6.66, 28.74], [-4.86, 4.58, 28.7], [-4.55, 6.56, 30.9], [0.05, 5.48, 31.32], [-7.04, 6.68, 30.98], [-5.64, 7.97, 52.72], [-5.9, 8.76, 51.06], [-3.49, 1.53, 51.06], [-7.52, 8.9, 50.09], [-4.7, 0.45, 50.09], [-4.16, 8.46, 48.95], [-5.24, 1.83, 48.96], [-5.64, 7.96, 47.87], [-6.58, 1.39, 47.8], [-6.1, -0.04, 46.72], [-3.29, 0.93, 46.72], [-7.52, 8.9, 45.61], [-4.7, 0.45, 45.61], [-4.23, 8.43, 44.5], [-5.17, 1.86, 44.5], [-5.64, 7.96, 43.39], [-6.58, 1.39, 43.39], [-6.11, -0.02, 42.27], [-3.29, 0.92, 42.27], [-7.52, 8.9, 41.16], [-4.7, 0.45, 41.16], [-4.23, 8.43, 40.04], [-5.17, 1.86, 40.04], [-5.64, 7.96, 38.93], [-6.58, 1.39, 38.93], [-6.11, -0.02, 37.8], [-3.3, 0.91, 37.84], [-7.53, 8.9, 36.68], [-4.69, 0.45, 36.68], [-4.24, 8.43, 35.54], [-5.12, 1.87, 35.55], [-5.68, 7.97, 34.42], [-6.53, 1.38, 34.44], [-6.19, -0.04, 33.28], [-3.27, 0.89, 33.23], [-4.67, 0.1, 32.33], [-7.52, 4.21, 52.72], [-7.78, 5.0, 51.06], [-5.37, 7.17, 51.06], [0.0, 5.15, 50.09], [-6.57, 6.08, 50.09], [-6.04, 4.7, 48.95], [-7.11, 7.47, 48.96], [-7.52, 4.2, 47.87], [-8.46, 7.02, 47.8], [-7.98, 5.6, 46.72], [-5.17, 6.57, 46.72], [-0.0, 5.15, 45.61], [-6.58, 6.08, 45.61], [-6.11, 4.68, 44.5], [-7.05, 7.49, 44.5], [-7.52, 4.21, 43.39], [-8.46, 7.02, 43.39], [-7.99, 5.61, 42.27], [-5.17, 6.55, 42.27], [-0.0, 5.15, 41.16], [-6.58, 6.08, 41.16], [-6.11, 4.68, 40.04], [-7.05, 7.49, 40.04], [-7.52, 4.21, 38.93], [-8.46, 7.02, 38.93], [-7.98, 5.61, 37.81], [-5.19, 6.57, 37.82], [-0.01, 5.1, 36.73], [-6.58, 6.1, 36.68], [-6.05, 4.69, 35.58], [-7.1, 7.5, 35.54], [-7.49, 4.21, 34.51], [-8.59, 6.96, 34.48], [-8.13, 5.54, 33.43], [-5.17, 6.56, 33.29], [-6.78, 6.26, 32.55], [-1.88, 6.09, 52.72], [-2.15, 6.88, 51.06], [-9.13, -0.35, 51.06], [-3.76, 7.02, 50.09], [-0.94, 7.96, 50.09], [-0.4, 6.58, 48.95], [-1.48, -0.05, 48.96], [-1.88, 6.08, 47.87], [-2.82, 8.9, 47.8], [-2.34, 7.48, 46.72], [-8.93, 8.45, 46.72], [-3.76, 7.02, 45.61], [-0.94, 7.96, 45.61], [-0.47, 6.55, 44.5], [-1.41, -0.02, 44.5], [-1.88, 6.08, 43.39], [-2.82, 8.9, 43.39], [-2.35, 7.49, 42.27], [-8.93, 8.43, 42.27], [-3.76, 7.02, 41.16], [-0.94, 7.96, 41.16], [-0.47, 6.55, 40.04], [-1.41, -0.02, 40.04], [-1.88, 6.08, 38.93], [-2.82, 8.9, 38.93], [-2.35, 7.51, 37.83], [-8.93, 8.43, 37.81], [-3.78, 7.07, 36.74], [-0.95, 7.95, 36.71], [-0.51, 6.48, 35.65], [-1.42, 0.03, 35.66], [-1.91, 6.11, 34.48], [-2.77, 8.93, 34.5], [-1.74, 7.7, 33.52], [-0.2, 8.21, 33.47], [-1.26, 8.26, 31.8], [-3.76, 2.33, 52.72], [-4.02, 3.12, 51.06], [-1.61, 5.29, 51.06], [-5.64, 3.27, 50.09], [-2.82, 4.21, 50.09], [-2.28, 2.82, 48.95], [-3.36, 5.59, 48.96], [-3.76, 2.33, 47.87], [-4.7, 5.14, 47.8], [-4.22, 3.72, 46.72], [-1.42, 4.69, 46.72], [-5.64, 3.27, 45.61], [-2.82, 4.21, 45.61], [-2.35, 2.8, 44.5], [-3.29, 5.61, 44.5], [-3.76, 2.33, 43.39], [-4.7, 5.15, 43.39], [-4.23, 3.74, 42.27], [-1.41, 4.68, 42.27], [-5.64, 3.27, 41.16], [-2.82, 4.21, 41.16], [-2.35, 2.8, 40.04], [-3.29, 5.61, 40.04], [-3.76, 2.33, 38.93], [-4.7, 5.15, 38.93], [-4.22, 3.74, 37.81], [-1.42, 4.66, 37.83], [-5.62, 3.27, 36.68], [-2.82, 4.22, 36.7], [-2.32, 2.74, 35.65], [-3.3, 5.7, 35.65], [-3.67, 2.3, 34.45], [-4.64, 5.23, 34.45], [-3.48, 3.99, 33.59], [-2.16, 4.43, 33.61], [-1.81, 1.29, 32.0], [-0.0, 0.45, 52.72], [-0.27, 1.24, 51.06], [-7.25, 3.41, 51.06], [-1.88, 1.39, 50.09], [-8.45, 2.33, 50.09], [-7.92, 0.94, 48.95], [-8.99, 3.71, 48.96], [0.0, 0.45, 47.87], [-0.94, 3.27, 47.8], [-0.47, 1.84, 46.72], [-7.05, 2.81, 46.72], [-1.88, 1.39, 45.61], [-8.46, 2.33, 45.61], [-7.99, 0.92, 44.5], [-8.93, 3.74, 44.5], [-0.0, 0.45, 43.39], [-0.94, 3.27, 43.39], [-0.47, 1.86, 42.27], [-7.05, 2.8, 42.27], [-1.88, 1.39, 41.16], [-8.46, 2.33, 41.16], [-7.99, 0.92, 40.04], [-8.93, 3.74, 40.04], [-0.0, 0.45, 38.93], [-0.94, 3.27, 38.93], [-0.45, 1.86, 37.84], [-7.04, 2.79, 37.79], [-1.87, 1.39, 36.78], [-8.46, 2.3, 36.67], [-7.98, 0.89, 35.54], [-8.95, 3.72, 35.57], [-0.05, 0.43, 34.46], [-0.96, 3.2, 34.45], [-0.41, 1.85, 33.24], [-6.87, 2.89, 33.46], [-8.2, 2.33, 32.45]], "largest_force_eV_per_A": 0.09}, "notes_on_the_results": {"warnings": ["Ca₃PN's bare levels, and so the dipole, are those of its partly filled plane, and may be far from a real surface's. So may the line-up, where the crystals hardly bond.", "SiC's bare levels, and so the dipole, are those of its partly filled plane, and may be far from a real surface's. So may the line-up, where the crystals hardly bond.", "The joined cell has rearranged, moving an atom of Ca in Ca₃PN by 2.4 Å and an atom of Si in SiC by 3.1 Å, and another search could end elsewhere.", "The crystals have begun to react or mix, and the values include that. These atoms have lost at least half of their shortest bonds to their own crystal, and are bonded to the other: 1 Ca of Ca₃PN (from N to C)."]}, "run_times": ["structure search with the learned potential PET-MAD and D3 (280 atoms): 1,392 s on 16 vCPUs (AMD EPYC).", "r²SCAN+rVV10 potentials and edges of a bulk crystal in our DFT code, 2 runs (2 to 5 atoms): 4 to 6 s each on 16 vCPUs (AMD EPYC, Intel Xeon).", "HSE06 band edges of a bulk crystal in our DFT code, 2 runs (2 to 5 atoms): 7 to 8 s each on 16 vCPUs (AMD EPYC, Intel Xeon).", "r²SCAN+rVV10 relaxation of a slab in our DFT code, 9 runs (100 to 280 atoms): 88 to 2,646 s each on 16 vCPUs (AMD EPYC).", "r²SCAN+rVV10 single point of a slab in our DFT code, 7 runs (100 to 280 atoms): 42 to 274 s each on 16 vCPUs (AMD EPYC, Intel Xeon)."]}